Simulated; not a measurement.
{"title": "Ordered monolayers of R–SiMe₂(NMe₂) (R = dodecyl) on α-quartz SiO₂(10-10) with 7.6 vicinal silanols per nm²", "method": "Plane-wave PAW DFT in VASP 6.6.1, at 0 K with no vibrations. rev-vdW-DF2 relaxed the structures, and r²SCAN+rVV10, optB88-vdW and BEEF-vdW are single points on those. The three vdW-DFs use VASP's recommended PAW datasets at 500 eV, and r²SCAN+rVV10 harder ones at 600 eV. The single points have real-space projectors, a dipole correction and on a metal a finer mesh of k-points than the relaxations. Smearing is Gaussian, of 0.15 eV on a metal and otherwise 0.03, and energies are extrapolated to none. At each density, rigid molecules with extended chains were packed from random starts, the learned potential PET-MAD-S with D3 relaxed and varied the best of those, and DFT relaxed the lowest few. The free molecule is the lowest of up to four conformers, with its chain extended.", "known_errors": "This kind of calculation missed our marks against measured monolayers, each of which was compared at its measured density, or else at the one with the lowest energy per molecule. For 33 layers the change of work function was off by 0.5 to 0.6 eV (69 to 87%, by the functional), mostly too negative, which is about as poor as guessing one value. Only 8 of those were measured from a clean face, and there rev-vdW-DF2 was off by 0.4 eV (56%). The tilts of 22 were off by 23° (109%), mostly too large. The thicknesses of 13 were off by 18%, and the densities of 18 by 19%, both mostly too small. The energies are unchecked. A second, harder search of 55 random layers found a packing over 0.1 eV lower for 3 of them, by up to 0.3 eV (16%). It moved their changes of work function, which depend strongly on the packing, by about 0.14 eV (12%) on average, and by up to 1.6 eV. Finer k-points moved 16 layers' energies by at most 0.02 eV (0.3% on average). The layer is a perfect crystal with at most three molecules in its cell, on a flat face. So small a cell can space the heads unevenly, which overstates a layer's crowding. A real layer has disordered chains, domains and pinholes, and may rebuild the face, as thiolates do on Cu, Ag and Au by binding adatoms. The search started from the stated form of the head, with acidic protons free to move, so another form may be lower. No barrier to forming the layer, or to its falling apart, was calculated. The energies leave out the entropy that a gas loses on binding, and any solvent, so they don't by themselves say which density forms. ", "face": {"name": "α-quartz SiO₂(10-10) with 7.6 vicinal silanols per nm²", "made": "The slab was cut from the bulk crystal, with six planes of Si. Its lowest layers are held at the bulk's places, and their cut bonds are capped with OH. Its top was annealed with the learned potential PET-MAD-S 1.6, and r²SCAN+rVV10 then chose among several forms. It keeps the lattice constants of r²SCAN+rVV10, and was relaxed again in each layer's own cell."}, "molecule": {"formula": "C₁₆H₃₇NSi", "smiles": "CN(C)[Si](C)(C)CCCCCCCCCCCC", "R": "dodecyl"}, "equation": "O–H* + R–SiMe₂(NMe₂) → O–SiMe₂R* + HNMe₂", "notation": "* marks what is on the face, and a negative energy is downhill from the clean face and the gas. A tilt is from the face's normal, and the thickness runs from the clean face's highest atom to each molecule's highest, both other than H, and is averaged over the cell's molecules. The change of work function is that of the vacuum level over the face, against that under the slab. It leaves out band bending.", "layers": [{"molecules_per_nm²": 2.55, "area_per_molecule_Å²": 39.3, "molecules_in_the_cell": 2, "k_points": "2×3", "energy_of_the_equation_per_molecule_eV": {"rev-vdW-DF2": -1.41, "r²SCAN+rVV10": -1.48, "optB88-vdW": -1.94, "BEEF-vdW": -1.4}, "energy_per_area_in_rev-vdW-DF2_eV_per_nm²": -3.6, "change_of_work_function_eV": {"rev-vdW-DF2": -1.13, "r²SCAN+rVV10": -1.13, "optB88-vdW": -1.13, "BEEF-vdW": -1.12}, "tilt_of_each_tail_degrees": [60, 58], "thickness_Å": 10.2, "gauche_bonds_within_the_cell's_tails": 1, "each_molecule's_bonds_to_the_face_Å": ["Si–O 1.69", "Si–O 1.73"], "packings_relaxed_with_the_potential": 80, "DFT's_other_packings_above_it_eV_per_molecule": [0.05, 0.17]}], "structure_of_one_layer": {"molecules_per_nm²": 2.55, "cell_Å": [[-5.923, 9.413, 0.0], [-6.86, -2.353, 0.0], [0.0, 0.0, 48.0]], "atoms_Å": ["Si -5.68 5.18 2.17 held", "O -4.28 5.78 2.73 held", "O -6.79 5.11 3.33 held", "O -6.19 8.20 3.90 held", "Si -10.38 3.68 4.12 held", "Si -7.38 4.08 4.43 held", "O -10.62 5.20 4.66", "O -4.08 5.00 5.25", "O -7.59 4.84 5.84", "Si -3.58 4.01 6.43", "O -6.45 6.85 7.09", "O -4.74 3.95 7.60", "O -10.94 4.54 8.23", "Si -5.67 7.15 8.49", "Si -5.22 2.86 8.71", "O -5.84 8.72 8.91", "O -6.25 6.15 1.00 held", "H -7.20 6.33 1.06 held", "O -5.23 3.72 1.61 held", "H -5.88 3.17 1.15 held", "O -6.23 6.26 9.75", "H -5.91 5.34 9.88", "O -5.21 3.61 10.19", "Si -8.28 0.48 2.17 held", "O -6.88 1.07 2.73 held", "O -2.52 2.76 3.33 held", "O -8.79 3.49 3.90 held", "Si -6.12 1.33 4.12 held", "Si -3.12 1.72 4.43 held", "O -6.36 2.84 4.67", "O -6.68 0.28 5.23", "O -3.33 2.52 5.84", "Si -6.15 -0.71 6.41", "O -9.04 2.22 7.06", "O -7.27 -0.76 7.58", "O -6.69 2.24 8.35", "Si -8.28 2.53 8.46", "Si -0.97 0.53 8.69", "O -8.45 4.08 8.92", "O -8.85 1.44 1.00 held", "H -2.94 3.98 1.06 held", "O -0.97 1.36 1.61 held", "H -1.61 0.82 1.15 held", "O -8.87 1.55 9.66", "H -2.96 3.99 9.89", "O -1.17 1.28 10.11", "H -8.31 -0.13 10.05", "Si -9.94 7.54 2.17 held", "O -8.54 8.13 2.73 held", "O -11.05 7.46 3.33 held", "O -4.53 1.14 3.90 held", "Si -7.78 8.39 4.12 held", "Si -11.64 6.43 4.43 held", "O -2.10 0.49 4.66", "O -8.32 7.34 5.24", "O -11.85 7.20 5.84", "Si -7.84 6.34 6.43", "O -4.72 -0.15 6.94", "O -9.04 6.29 7.53", "O -2.35 -0.14 8.11", "Si -3.94 0.11 8.35", "Si -9.55 5.27 8.69", "O -4.13 1.68 8.78", "O -4.59 -0.91 1.00 held", "H -5.53 -0.73 1.06 held", "O -9.49 6.07 1.61 held", "H -10.14 5.53 1.15 held", "O -4.58 -0.73 9.59", "H -4.36 -1.69 9.67", "O -9.75 6.14 10.04", "Si -9.89 6.05 11.72", "C -9.37 4.31 12.18", "C -11.67 6.41 12.15", "C -8.71 7.33 12.45", "C -9.14 7.78 13.87", "C -8.06 8.56 14.63", "C -6.89 7.69 15.09", "C -5.86 8.43 15.93", "C -4.62 7.59 16.23", "C -3.61 8.24 17.17", "C -2.34 7.40 17.34", "C -1.33 8.01 18.31", "C -0.04 7.19 18.45", "C 0.97 7.81 19.42", "C 2.25 6.98 19.55", "H -10.11 3.57 11.84", "H -8.41 4.08 11.70", "H -9.25 4.18 13.27", "H -12.34 5.64 11.73", "H -11.80 6.44 13.24", "H -11.99 7.38 11.74", "H -7.70 6.89 12.46", "H -8.66 8.20 11.78", "H -9.42 6.90 14.48", "H -10.05 8.39 13.78", "H -7.68 9.38 14.00", "H -8.52 9.03 15.52", "H -6.38 7.25 14.20", "H -7.28 6.83 15.67", "H -6.32 8.76 16.88", "H -5.55 9.37 15.42", "H -4.12 7.35 15.27", "H -4.93 6.61 16.65", "H -4.08 8.40 18.16", "H -3.34 9.24 16.79", "H -1.86 7.26 16.35", "H -2.62 6.39 17.70", "H -1.79 8.14 19.30", "H -1.07 9.04 17.97", "H 0.43 7.08 17.45", "H -0.30 6.17 18.78", "H 0.49 7.92 20.41", "H 1.21 8.83 19.08", "H 2.77 6.91 18.58", "H 2.03 5.96 19.89", "H 2.95 7.43 20.27", "Si -5.19 2.91 11.76", "C -3.53 2.10 12.07", "C -6.47 1.56 11.89", "C -5.57 4.30 12.99", "C -5.12 3.91 14.42", "C -3.63 4.18 14.66", "C -3.01 3.38 15.80", "C -1.49 3.60 15.90", "C -0.85 2.91 17.10", "C 0.67 3.07 17.15", "C 1.31 2.50 18.41", "C 2.83 2.67 18.45", "C 3.49 2.18 19.74", "C 5.01 2.37 19.74", "C 5.68 1.91 21.03", "H -3.40 1.25 11.39", "H -2.66 2.76 11.98", "H -3.53 1.70 13.10", "H -6.26 0.73 11.20", "H -6.44 1.15 12.91", "H -7.50 1.91 11.71", "H -5.10 5.25 12.69", "H -6.66 4.48 12.96", "H -5.33 2.84 14.60", "H -5.72 4.46 15.17", "H -3.06 3.97 13.74", "H -3.49 5.26 14.85", "H -3.21 2.30 15.66", "H -3.49 3.66 16.76", "H -1.28 4.68 15.94", "H -1.02 3.23 14.97", "H -1.11 1.83 17.09", "H -1.29 3.32 18.03", "H 0.92 4.14 17.07", "H 1.12 2.58 16.26", "H 1.06 1.42 18.50", "H 0.86 2.99 19.30", "H 3.07 3.74 18.30", "H 3.27 2.14 17.58", "H 3.25 1.11 19.89", "H 3.05 2.71 20.60", "H 5.23 3.44 19.56", "H 5.44 1.82 18.88", "H 5.48 0.85 21.22", "H 5.30 2.49 21.90", "H 6.77 2.05 20.99"]}, "run_times": ["rev-vdW-DF2 relaxation of a molecule in VASP, with the learned potential PET-MAD-S choosing the steps, 4 runs (55 atoms): 516 to 1,080 s each on 32 vCPUs (AMD EPYC).", "single points of a molecule in VASP, in rev-vdW-DF2, optB88-vdW, BEEF-vdW (55 atoms): 659 s on 32 vCPUs (AMD EPYC).", "single points of a molecule in VASP, in r²SCAN+rVV10 (55 atoms): 802 s on 32 vCPUs (Intel Xeon).", "rev-vdW-DF2 relaxation of a molecule in VASP, with the learned potential PET-MAD-S choosing the steps (10 atoms): 458 s on 8 vCPUs (AMD EPYC).", "single points of a molecule in VASP, in rev-vdW-DF2, optB88-vdW, BEEF-vdW (10 atoms): 708 s on 8 vCPUs (AMD EPYC).", "single points of a molecule in VASP, in r²SCAN+rVV10 (10 atoms): 599 s on 8 vCPUs (AMD EPYC).", "search over packings with the learned potential PET-MAD-S and D3 (162 atoms): 1,802 s on 32 vCPUs (AMD EPYC).", "rev-vdW-DF2 relaxation in VASP, with the learned potential PET-MAD-S choosing the steps, 6 runs (72 to 162 atoms): 394 to 1,140 s each on 32 vCPUs (AMD EPYC, Intel Xeon).", "single points in VASP, in rev-vdW-DF2, optB88-vdW, BEEF-vdW, 2 runs (72 to 162 atoms): 863 to 1,197 s each on 32 vCPUs (AMD EPYC).", "single points in VASP, in r²SCAN+rVV10, 2 runs (72 to 162 atoms): 1,021 to 1,257 s each on 32 vCPUs (AMD EPYC).", "single points in VASP, in rev-vdW-DF2, with spin (162 atoms): 879 s on 32 vCPUs (Intel Xeon)."]}